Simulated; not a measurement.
{"series": "Local modes of H_i in polar orthorhombic HfO₂, by charge", "what_changes": "the charge", "about": "These values are gathered from the members' own records, and the series may have further members that aren't given here. A pair of members is compared in the methods that have both. The methods disagree on it if two put it in opposite orders, each by more than any stated margin, and it's otherwise too close to tell if one is within that margin. Signs are counted likewise. A percentage is null where the mean size is within the margin. Agreement between methods doesn't show that they're right.", "quantities": [{"quantity": "the harmonic wavenumber of the highest local vibrational mode of the defect's light atoms and their neighbours, in cm⁻¹", "methods_and_checks": ["Plane-wave PAW DFT in VASP, by finite displacements, in cells of 64 to 224 sites. Each method relaxes the defect itself, on one fixed lattice. A mode counts as local only outside the host's phonon bands, so a defect with none may still vibrate faster than one whose mode lies in a gap between them. Another method's value is for the mode that is highest in r²SCAN, though it may not be that method's own highest. It's r²SCAN's value times their ratio, which may be from a smaller cell or fewer k-points. A small v is a vacancy. For modes of H, r²SCAN passed a check against 43 measured lines, mostly stretches, in Si, Ge, III–V and II–VI compounds and oxides. Taking the anharmonic fundamental where one is given, it was 3.3% off on average and 12% at worst, and its changes between defects in one host were 15% off, with the right sign in all 61 that were over 3%. Ten of those stretches have only a harmonic value, which was 5% too high on average. With the same anharmonic shifts, HSE06 was about 4% off (mostly too high), PBEsol 6% (mostly too low) and RPBE 3%."], "members": [{"member": "-1", "note": "In r²SCAN it lies 103% above the host's phonon bands. The light atom with the largest share is H (98%), which is nearest to Hf at 1.94 Å and Hf at 2.00 Å.", "r²SCAN": 1596.0, "HSE06": 1588.0, "PBEsol": 1528.0, "RPBE": 1581.0}, {"member": "+1", "note": "In r²SCAN it lies 353% above the host's phonon bands. The light atom with the largest share is H (94%), which is nearest to O at 0.97 Å and Hf at 2.41 Å.", "r²SCAN": 3566.0, "HSE06": 3640.0, "PBEsol": 3354.0, "RPBE": 3474.0}], "agreement": {"margin": 10.0, "all methods": {"on_each_member's_sign": {"agree": 2, "disagree": 0}, "on_each_pair's_order": {"agree": 1, "disagree": 0}}, "HSE06 against r²SCAN": {"on_each_member's_sign": {"agree": 2, "disagree": 0}, "on_each_pair's_order": {"agree": 1, "disagree": 0}, "mean_difference": 33.0, "mean_absolute_difference_as_percent_of_the_mean_size": 1.6, "mean_absolute_difference_in_changes_between_members_as_percent_of_their_mean_size": 4.2}, "PBEsol against r²SCAN": {"on_each_member's_sign": {"agree": 2, "disagree": 0}, "on_each_pair's_order": {"agree": 1, "disagree": 0}, "mean_difference": -140.0, "mean_absolute_difference_as_percent_of_the_mean_size": 5.4, "mean_absolute_difference_in_changes_between_members_as_percent_of_their_mean_size": 7.3}, "RPBE against r²SCAN": {"on_each_member's_sign": {"agree": 2, "disagree": 0}, "on_each_pair's_order": {"agree": 1, "disagree": 0}, "mean_difference": -53.5, "mean_absolute_difference_as_percent_of_the_mean_size": 2.1, "mean_absolute_difference_in_changes_between_members_as_percent_of_their_mean_size": 3.9}}}]}